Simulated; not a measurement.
{"material": "P-4m2 AlGaAs₂(100) [zincblende (110)] on I4₁/amd NbBO₄(100)", "family": "junctions of semiconductors and insulators", "design": {"substrate": "NbBO4", "film": "AlGaAs2", "fit": 1}, "method": "One abrupt interface between two stoichiometric slabs in vacuum, at 0 K, with the film strained to the substrate. Indices are on the axes of each space group's standard setting. Each crystal was relaxed beforehand in r²SCAN+rVV10 in VASP. The learned potential PET-MAD ranked its faces and endings, and with D3 chose the arrangement, and but for magnetic metals and some other magnets set the film's thinning and inner displacements and each slab's far face, which DFT holds as they are. r²SCAN+rVV10 in our DFT code (PAW, 480 eV, dipole correction) relaxed up to 6 Å on each side of the interface, and the same atoms of each slab alone, for up to three pairs of endings. The values are those of the pair with the highest work of separation less the cost of its two cuts, which is the potential's less what the bare slabs gain in DFT. Band edges are those of the unstrained bulk crystals in HSE06, plus any spin–orbit shift from r²SCAN in VASP, lined up by the atoms' potentials in each slab's middle, and followed to the interface along any field there.", "check_against_measurements": {"summary": "The valence offsets were compared with published measurements on 103 pairs, whatever face was measured, and the conduction offsets on 40, many of them derived from measured gaps. They were 0.91 and 0.93 eV off (root mean square). Half of the valence offsets were within 0.38 eV, but 19 missed by over 1 eV, and the worst by 3.9 eV. Sorted afterwards, those with a face that is said to be made neutral by a partly filled plane, or with a warning of a field, did no better than predicting no change, and those with a gap of over 6 eV were about 1.2 eV off. The work and the dipole are unchecked. About a fifth of the library was added after this comparison: most of its magnets, ordered alloys and semimetals, every crystal of over 24 atoms, and those with Pr, Nd or a noble gas.", "properties": {"valence offset": {"bar": "missed, with a mean error in a change of 0.92 eV, against a bar of 0.35 and 1.76 for predicting no change", "least_change_taken_as_resolved": "0.95 eV"}, "conduction offset": {"bar": "missed, with a mean error in a change of 0.70 eV, against a bar of 0.35 and 1.42 for predicting no change", "least_change_taken_as_resolved": "0.95 eV"}}}, "warnings": ["Under this face, AlGaAs₂'s ordered cell has planes with unlike shares of Ga and Al, where a random alloy's are alike. So its bare levels and the values belong to this ordering and ending, and needn't be the alloy's.", "AlGaAs₂ is a small ordered cell, which stands for a crystal whose mixed atoms are usually disordered. Its gap and band edges may differ from a random one's by a few tenths of an eV.", "Nothing tests how far the two crystals would react in time, or whether this interface could be grown. Other faces, endings or oxygen contents can give very different values."], "substrate": {"formula": "NbBO4", "space_group": "I4_1/amd", "lattice_lengths_A": [6.216, 6.216, 5.482], "face": "(100)", "cells_in_the_ending": 1, "outer_planes_before_relaxing": "O₂, Nb₂B₂O₄ at 1.1 Å, O₂ at 2.2 Å", "on_the_relaxed_bare_face": "each element's outermost atom lies at a depth of 0.0 Å for O, 1.0 Å for B and 1.1 Å for Nb", "hse06_gap_eV": 4.3, "r2scan_rvv10_gap_without_spin_orbit_coupling_eV": 3.18, "spin_orbit_coupling_included": true, "bare_ionisation_energy_eV": 8.84, "bare_electron_affinity_eV": 4.53}, "film": {"formula": "AlGaAs2", "space_group": "P-4m2", "lattice_lengths_A": [3.996, 3.996, 5.672], "face": "(100)", "cells_in_the_ending": 1, "outer_planes_before_relaxing": "AlAs, GaAs at 2.0 Å", "on_the_relaxed_bare_face": "each element's outermost atom lies at a depth of 0.0 Å for As, 0.6 Å for Al and 2.2 Å for Ga", "note": "The lattice lengths are the unstrained crystal's, and the bare levels the strained film's.", "hse06_gap_eV": 1.75, "r2scan_rvv10_gap_without_spin_orbit_coupling_eV": 1.46, "spin_orbit_coupling_included": true, "bare_ionisation_energy_eV": 5.39, "bare_electron_affinity_eV": 3.64}, "fit": "3 cells of AlGaAs₂(100) on 2 of NbBO₄(100), with [001] along [001], in 68.2 Å² and 216 atoms; the film is strained by +3.7% and −3.4% in the plane and +0.6% along its normal", "values": {"valence_offset_eV": 3.39, "conduction_offset_eV": 0.83, "work_of_separation_J_per_m2": 1.56, "shortest_distance_across_A": 1.79, "interface_dipole_eV": -0.06, "alignment": "staggered (type II), with the lower conduction edge in NbBO₄ and the higher valence edge in AlGaAs₂"}, "standard_errors": {}, "definitions": {"valence_offset_eV": "The film's valence edge less the substrate's.", "conduction_offset_eV": "The film's conduction edge less the substrate's.", "work_of_separation_J_per_m2": "The energy to part the interface into two relaxed slabs, with the film still strained.", "shortest_distance_across_A": "The shortest distance between an atom of the substrate and one of the film.", "interface_dipole_eV": "How far joining raises the film's levels against the substrate's, from where a common vacuum level puts them."}, "search": ["the learned potential PET-MAD, with D3's dispersion, relaxed 32 placings of 2 pairs of endings, and has a work of separation of 1.59 J/m² for this one", "NbBO₄ ends, before relaxing and in one cell of its face, in O₂, Nb₂B₂O₄ at 1.1 Å, O₂ at 2.2 Å", "AlGaAs₂ ends, before relaxing and in one cell of its face, in AlAs, GaAs at 2.0 Å", "AlGaAs₂'s indices are on its ordered cell's axes, and its (100) is the (110) face of its parent zincblende"], "other_endings": ["in the same DFT with AlGaAs₂ ending in GaAs, AlAs at 2.0 Å, which ranks 0.63 J/m² behind: valence offset +3.01 eV, conduction offset +0.45 eV, dipole −0.32 eV and work of separation 0.93 J/m², with a bare ionisation energy of 5.51 eV for AlGaAs₂ and Ga–O nearest across (its joined cell's furthest atom, of Ga, moved 0.25 Å)"], "bonding": "shortest distance across 1.79 Å (Al–O, the film's atom first); contacts within 1.17 times their covalent radii and 0.7 Å of both atoms' shortest: Al–O 5.9 per nm² at 1.79–1.92 Å, As–Nb 5.9 per nm² at 2.68–3.26 Å", "structure": {"cell_A": [[5.482, 0.0, 0.0], [0.0, 12.432, 0.0], [0.0, 0.0, 56.0]], "symbols": "O O Nb Nb B B O O O O O O O O Nb Nb B B O O O O O O O O Nb Nb B B O O O O O O O O Nb Nb B B O O O O O O O O Nb Nb B B O O O O O O O O Nb Nb B B O O O O O O O O Nb Nb B B O O O O O O O O Nb Nb B B O O O O O O O O Nb Nb B B O O O O O O O O Nb Nb B B O O O O O O O O Nb Nb B B O O O O O O O O Nb Nb B B O O O O O O Ga As Al As Ga As Al As Ga As Al As Ga As Al As Ga As Al As Ga As Al As Ga As Al As Ga As Al As Ga As Al As Ga As Al As Ga As Al As Ga As Al As Ga As Al As Ga As Al As Ga As Al As Ga As Al As Ga As Al As Ga As Al As", "substrate_atoms": 144, "positions_from_the_learned_potential_A": [[4.4, 3.11, 7.25], [5.2, 0.0, 7.25], [1.28, 12.43, 8.37], [2.83, 3.11, 8.37], [5.46, 3.1, 8.22], [4.13, 12.43, 8.22], [0.99, 2.02, 8.2], [3.12, 1.08, 8.2], [0.99, 4.19, 8.2], [3.12, 5.13, 8.2], [5.02, 12.43, 9.48], [4.58, 3.11, 9.48], [1.77, 12.43, 10.33], [2.35, 3.11, 10.33], [4.12, 3.11, 11.45], [5.47, 0.0, 11.45], [2.74, 12.43, 11.46], [1.38, 3.11, 11.46], [3.69, 5.1, 11.46], [0.42, 4.22, 11.46], [3.69, 1.11, 11.46], [0.42, 2.0, 11.46], [2.33, 3.11, 12.56], [1.78, 0.0, 12.56], [4.52, 3.11, 13.45], [5.07, 0.0, 13.45], [1.37, 0.0, 14.56], [2.74, 3.11, 14.56], [0.0, 3.11, 14.56], [4.11, 0.0, 14.56], [0.96, 2.0, 14.56], [3.15, 1.11, 14.56], [0.96, 4.22, 14.56], [3.15, 5.11, 14.56], [5.07, 0.0, 15.67], [4.52, 3.11, 15.67], [1.78, 0.0, 16.56], [2.33, 3.11, 16.56], [4.11, 3.11, 17.67], [0.0, 0.0, 17.67], [2.74, 0.0, 17.67], [1.37, 3.11, 17.67], [3.7, 5.11, 17.67], [0.41, 4.22, 17.67], [3.7, 1.11, 17.67], [0.41, 2.0, 17.67], [2.33, 3.11, 18.78], [1.78, 0.0, 18.78], [4.52, 3.11, 19.66], [5.07, 0.0, 19.66], [1.37, 12.43, 20.75], [2.73, 3.12, 20.75], [5.47, 3.11, 20.78], [4.09, 12.43, 20.74], [0.95, 2.0, 20.79], [3.15, 1.11, 20.76], [0.95, 4.21, 20.78], [3.15, 5.1, 20.77], [5.05, 12.42, 21.86], [4.49, 3.12, 21.89], [1.77, 12.41, 22.75], [2.33, 3.15, 22.78], [4.06, 3.1, 23.89], [5.45, 0.03, 23.78], [2.7, 12.43, 23.88], [1.36, 3.11, 23.85], [3.69, 5.11, 23.95], [0.36, 4.19, 23.91], [3.64, 1.12, 23.81], [0.41, 2.0, 23.74], [2.2, 3.17, 25.05], [1.89, 6.44, 25.03], [4.4, 9.32, 7.25], [5.2, 6.22, 7.25], [1.28, 6.21, 8.37], [2.83, 9.32, 8.37], [5.46, 9.32, 8.22], [4.13, 6.21, 8.22], [0.99, 8.24, 8.2], [3.12, 7.3, 8.2], [0.99, 10.41, 8.2], [3.12, 11.34, 8.2], [5.02, 6.21, 9.48], [4.58, 9.32, 9.48], [1.77, 6.21, 10.33], [2.35, 9.33, 10.33], [4.12, 9.32, 11.45], [5.47, 6.22, 11.45], [2.74, 6.22, 11.46], [1.38, 9.32, 11.46], [3.69, 11.32, 11.46], [0.42, 10.44, 11.46], [3.69, 7.33, 11.46], [0.42, 8.21, 11.46], [2.33, 9.32, 12.56], [1.78, 6.22, 12.56], [4.52, 9.32, 13.45], [5.07, 6.22, 13.45], [1.37, 6.22, 14.56], [2.74, 9.32, 14.56], [0.0, 9.32, 14.56], [4.11, 6.22, 14.56], [0.96, 8.21, 14.56], [3.15, 7.33, 14.56], [0.96, 10.44, 14.56], [3.15, 11.32, 14.56], [5.07, 6.22, 15.67], [4.52, 9.32, 15.67], [1.78, 6.22, 16.56], [2.33, 9.32, 16.56], [4.11, 9.32, 17.67], [0.0, 6.22, 17.67], [2.74, 6.22, 17.67], [1.37, 9.32, 17.67], [3.7, 11.32, 17.67], [0.41, 10.44, 17.67], [3.7, 7.33, 17.67], [0.41, 8.21, 17.67], [2.33, 9.32, 18.78], [1.78, 6.22, 18.78], [4.52, 9.32, 19.66], [5.07, 6.22, 19.66], [1.37, 6.22, 20.78], [2.75, 9.32, 20.77], [5.48, 9.33, 20.78], [4.12, 6.21, 20.78], [0.95, 8.21, 20.8], [3.16, 7.32, 20.79], [0.96, 10.43, 20.77], [3.15, 11.32, 20.75], [5.07, 6.19, 21.88], [4.52, 9.33, 21.89], [1.8, 6.2, 22.8], [2.35, 9.35, 22.78], [4.1, 9.35, 23.91], [0.02, 6.21, 23.9], [2.77, 6.27, 23.9], [1.39, 9.35, 23.86], [3.68, 11.36, 23.92], [0.43, 10.46, 23.8], [3.76, 7.34, 23.86], [0.41, 8.25, 23.93], [2.28, 9.22, 25.03], [1.75, 12.42, 24.99], [3.4, 9.99, 48.08], [2.27, 12.06, 48.75], [1.08, 12.06, 46.6], [5.22, 9.99, 46.48], [3.8, 9.99, 44.47], [2.43, 12.07, 44.51], [1.07, 12.06, 42.48], [5.22, 9.99, 42.48], [3.82, 10.01, 40.47], [2.46, 12.08, 40.47], [1.07, 12.06, 38.46], [5.22, 9.99, 38.46], [3.82, 10.01, 36.45], [2.46, 12.08, 36.45], [1.07, 12.06, 34.44], [5.22, 9.99, 34.44], [3.82, 10.01, 32.43], [2.46, 12.08, 32.43], [1.06, 12.07, 30.44], [5.22, 10.0, 30.44], [3.84, 9.96, 28.41], [2.48, 12.07, 28.48], [1.0, 12.1, 26.58], [5.18, 9.94, 26.44], [3.4, 1.7, 48.08], [2.27, 3.77, 48.75], [1.08, 3.77, 46.6], [5.22, 1.7, 46.48], [3.8, 1.7, 44.47], [2.43, 3.78, 44.51], [1.07, 3.77, 42.48], [5.22, 1.7, 42.48], [3.82, 1.72, 40.47], [2.46, 3.79, 40.47], [1.07, 3.77, 38.46], [5.22, 1.7, 38.46], [3.82, 1.72, 36.45], [2.46, 3.79, 36.45], [1.07, 3.77, 34.44], [5.22, 1.7, 34.44], [3.82, 1.72, 32.43], [2.46, 3.79, 32.43], [1.05, 3.81, 30.43], [5.22, 1.71, 30.44], [3.8, 1.73, 28.45], [2.49, 3.8, 28.49], [1.18, 3.73, 26.47], [5.04, 1.82, 26.4], [3.4, 5.85, 48.08], [2.27, 7.92, 48.75], [1.08, 7.92, 46.6], [5.22, 5.85, 46.48], [3.8, 5.85, 44.47], [2.43, 7.92, 44.51], [1.07, 7.92, 42.48], [5.22, 5.84, 42.48], [3.82, 5.86, 40.47], [2.46, 7.94, 40.47], [1.07, 7.92, 38.46], [5.22, 5.84, 38.46], [3.82, 5.86, 36.45], [2.46, 7.94, 36.45], [1.07, 7.92, 34.44], [5.22, 5.84, 34.44], [3.82, 5.86, 32.43], [2.46, 7.94, 32.43], [1.09, 7.93, 30.37], [5.2, 5.88, 30.43], [3.81, 5.88, 28.38], [2.47, 7.93, 28.35], [1.42, 7.94, 26.11], [5.35, 5.9, 26.56]], "relaxed_positions_A": [[4.4, 3.11, 7.25], [5.2, 0.0, 7.25], [1.28, 12.43, 8.37], [2.83, 3.11, 8.37], [5.46, 3.1, 8.22], [4.13, 12.43, 8.22], [0.99, 2.02, 8.2], [3.12, 1.08, 8.2], [0.99, 4.19, 8.2], [3.12, 5.13, 8.2], [5.02, 12.43, 9.48], [4.58, 3.11, 9.48], [1.77, 12.43, 10.33], [2.35, 3.11, 10.33], [4.12, 3.11, 11.45], [5.47, 0.0, 11.45], [2.74, 12.43, 11.46], [1.38, 3.11, 11.46], [3.69, 5.1, 11.46], [0.42, 4.22, 11.46], [3.69, 1.11, 11.46], [0.42, 2.0, 11.46], [2.33, 3.11, 12.56], [1.78, 0.0, 12.56], [4.52, 3.11, 13.45], [5.07, 0.0, 13.45], [1.37, 0.0, 14.56], [2.74, 3.11, 14.56], [0.0, 3.11, 14.56], [4.11, 0.0, 14.56], [0.96, 2.0, 14.56], [3.15, 1.11, 14.56], [0.96, 4.22, 14.56], [3.15, 5.11, 14.56], [5.07, 0.0, 15.67], [4.52, 3.11, 15.67], [1.78, 0.0, 16.56], [2.33, 3.11, 16.56], [4.11, 3.11, 17.67], [0.0, 0.0, 17.67], [2.74, 0.0, 17.67], [1.37, 3.11, 17.67], [3.7, 5.11, 17.67], [0.41, 4.22, 17.67], [3.7, 1.11, 17.67], [0.41, 2.0, 17.67], [2.33, 3.11, 18.78], [1.78, 0.0, 18.78], [4.52, 3.11, 19.66], [5.07, 0.0, 19.66], [1.37, 12.43, 20.76], [2.74, 3.11, 20.77], [5.47, 3.1, 20.78], [4.09, 12.43, 20.74], [0.95, 1.99, 20.79], [3.15, 1.11, 20.76], [0.95, 4.21, 20.78], [3.14, 5.1, 20.77], [5.05, 12.42, 21.86], [4.49, 3.11, 21.89], [1.78, 12.41, 22.75], [2.32, 3.14, 22.79], [4.05, 3.11, 23.9], [5.46, 0.03, 23.79], [2.7, 12.44, 23.89], [1.35, 3.11, 23.86], [3.68, 5.11, 23.98], [0.36, 4.19, 23.9], [3.64, 1.12, 23.82], [0.4, 1.99, 23.74], [2.19, 3.18, 25.05], [1.88, 6.46, 25.05], [4.4, 9.32, 7.25], [5.2, 6.22, 7.25], [1.28, 6.21, 8.37], [2.83, 9.32, 8.37], [5.46, 9.32, 8.22], [4.13, 6.21, 8.22], [0.99, 8.24, 8.2], [3.12, 7.3, 8.2], [0.99, 10.41, 8.2], [3.12, 11.34, 8.2], [5.02, 6.21, 9.48], [4.58, 9.32, 9.48], [1.77, 6.21, 10.33], [2.35, 9.33, 10.33], [4.12, 9.32, 11.45], [5.47, 6.22, 11.45], [2.74, 6.22, 11.46], [1.38, 9.32, 11.46], [3.69, 11.32, 11.46], [0.42, 10.44, 11.46], [3.69, 7.33, 11.46], [0.42, 8.21, 11.46], [2.33, 9.32, 12.56], [1.78, 6.22, 12.56], [4.52, 9.32, 13.45], [5.07, 6.22, 13.45], [1.37, 6.22, 14.56], [2.74, 9.32, 14.56], [0.0, 9.32, 14.56], [4.11, 6.22, 14.56], [0.96, 8.21, 14.56], [3.15, 7.33, 14.56], [0.96, 10.44, 14.56], [3.15, 11.32, 14.56], [5.07, 6.22, 15.67], [4.52, 9.32, 15.67], [1.78, 6.22, 16.56], [2.33, 9.32, 16.56], [4.11, 9.32, 17.67], [0.0, 6.22, 17.67], [2.74, 6.22, 17.67], [1.37, 9.32, 17.67], [3.7, 11.32, 17.67], [0.41, 10.44, 17.67], [3.7, 7.33, 17.67], [0.41, 8.21, 17.67], [2.33, 9.32, 18.78], [1.78, 6.22, 18.78], [4.52, 9.32, 19.66], [5.07, 6.22, 19.66], [1.36, 6.21, 20.8], [2.75, 9.32, 20.78], [5.48, 9.33, 20.79], [4.12, 6.21, 20.79], [0.96, 8.22, 20.8], [3.16, 7.32, 20.8], [0.96, 10.44, 20.77], [3.15, 11.32, 20.75], [5.07, 6.18, 21.89], [4.52, 9.35, 21.89], [1.8, 6.2, 22.81], [2.35, 9.36, 22.79], [4.1, 9.35, 23.93], [0.04, 6.22, 23.94], [2.77, 6.28, 23.93], [1.39, 9.36, 23.87], [3.69, 11.36, 23.95], [0.43, 10.47, 23.8], [3.78, 7.34, 23.9], [0.41, 8.26, 23.92], [2.28, 9.21, 25.04], [1.72, 12.43, 24.99], [3.39, 10.0, 48.13], [2.26, 12.07, 48.8], [1.07, 12.07, 46.65], [5.21, 10.0, 46.53], [3.79, 10.0, 44.52], [2.42, 12.08, 44.56], [1.06, 12.07, 42.53], [5.21, 10.0, 42.53], [3.81, 10.02, 40.52], [2.45, 12.09, 40.52], [1.06, 12.07, 38.51], [5.21, 10.0, 38.51], [3.81, 10.02, 36.5], [2.45, 12.09, 36.5], [1.06, 12.07, 34.49], [5.21, 10.0, 34.49], [3.81, 10.02, 32.48], [2.45, 12.09, 32.48], [1.06, 12.08, 30.48], [5.21, 10.01, 30.48], [3.82, 9.96, 28.46], [2.47, 12.08, 28.49], [0.98, 12.1, 26.58], [5.17, 9.91, 26.48], [3.39, 1.71, 48.13], [2.26, 3.78, 48.8], [1.07, 3.78, 46.65], [5.21, 1.71, 46.53], [3.79, 1.71, 44.52], [2.42, 3.79, 44.56], [1.06, 3.78, 42.53], [5.21, 1.71, 42.53], [3.81, 1.73, 40.52], [2.45, 3.8, 40.52], [1.06, 3.78, 38.51], [5.21, 1.71, 38.51], [3.81, 1.73, 36.5], [2.45, 3.8, 36.5], [1.06, 3.78, 34.49], [5.21, 1.71, 34.49], [3.81, 1.73, 32.48], [2.45, 3.8, 32.48], [1.04, 3.81, 30.49], [5.22, 1.72, 30.49], [3.78, 1.75, 28.51], [2.49, 3.81, 28.54], [1.22, 3.73, 26.51], [5.04, 1.88, 26.44], [3.39, 5.86, 48.13], [2.26, 7.93, 48.8], [1.07, 7.93, 46.65], [5.21, 5.86, 46.53], [3.79, 5.86, 44.52], [2.42, 7.93, 44.56], [1.06, 7.93, 42.53], [5.21, 5.85, 42.53], [3.81, 5.87, 40.52], [2.45, 7.95, 40.52], [1.06, 7.93, 38.51], [5.21, 5.85, 38.51], [3.81, 5.87, 36.5], [2.45, 7.95, 36.5], [1.06, 7.93, 34.49], [5.21, 5.85, 34.49], [3.81, 5.87, 32.48], [2.45, 7.95, 32.48], [1.07, 7.94, 30.44], [5.2, 5.88, 30.47], [3.8, 5.9, 28.45], [2.45, 7.94, 28.4], [1.43, 7.94, 26.17], [5.35, 5.9, 26.59]], "largest_force_eV_per_A": 0.056}, "run_times": ["structure search with the learned potential PET-MAD and D3 (216 atoms): 578 s on 16 vCPUs (AMD EPYC).", "r²SCAN+rVV10 potentials and edges of a bulk crystal in our DFT code, 2 runs (4 to 12 atoms): 6 to 7 s each on 16 vCPUs (AMD EPYC, Intel Xeon).", "HSE06 band edges of a bulk crystal in our DFT code, 2 runs (4 to 12 atoms): 9 to 11 s each on 16 vCPUs (AMD EPYC).", "r²SCAN+rVV10 relaxation of a slab in our DFT code, 5 runs (72 to 216 atoms): 85 to 1,038 s each on 16 vCPUs (Intel Xeon).", "r²SCAN+rVV10 single point of a slab in our DFT code, 5 runs (72 to 216 atoms): 45 to 304 s each on 16 vCPUs (Intel Xeon)."]}